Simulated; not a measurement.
{"property": "how strain changes a point defect's energies", "host": "wurtzite ZnO", "formula": "ZnO", "defect": "Li on a site of Zn paired with S on a site of O", "symbol": "Li_Zn–S_O", "method": "Plane-wave PAW DFT, in a supercell of 140 sites with one k-point away from Γ, Gaussian smearing of 0.01 eV and no symmetry, at 0 K and without vibrations, dispersion or spin–orbit coupling. Each charge starts from its own lowest site, structure and spin, which a search of many sites, rebonded shapes and random moves had found in r²SCAN and HSE06, without strain and with an older build. HSE06 relaxed the atoms to 0.005 eV/Å without strain, and to 0.01 at each strain of the series. DD-r²SCAN and r²SCAN each moved the atoms again, without strain. Each method has its own lattice and elastic constants, and its cutoff's middle is 510 eV in HSE06, 570 eV in DD-r²SCAN and 570 eV in r²SCAN. DD-r²SCAN is a dielectric-dependent global hybrid on r²SCAN, whose 23.1% of exact exchange is the inverse of r²SCAN's optical permittivity. Each relaxed cell was searched for lower electronic states. A strained one starts from the unstrained structure and magnetic order, so another form may come lower under strain. Dipoles come from the stress less the perfect supercell's, averaged over the defect's own symmetry. Charged formation energies have Kumagai and Oba's correction, with r²SCAN's static permittivity and its slope in the strain. Their dipoles take the band edge's own slope, in place of the program's estimated offset.", "known_error": "Against measurements, and as a share of their mean size, HSE06 missed the volumes of 12 dopants in Si, Ge, GaAs and diamond by 20% on average, the pressure shifts of 16 levels in Si, Ge, GaAs and InP by 19%, and the traceless dipoles of 6 defects in Si and diamond by 26%, with every clear sign right. Most of those levels' shifts are largely the band's own. No other host was checked, and so no oxide or nitride.", "definitions": "Strain and stress are positive in tension. The conventional cell's a lies along x and its b in the plane of x and y, and tensors are listed as xx, yy, zz, yz, xz and xy. The elastic dipole is minus the formation energy's slope in the strain, with the atoms' chemical potentials fixed. The relaxation volume is that energy's slope in the pressure, where 1 Å³ is 6.24 meV/GPa. It's the crystal's change of volume at a fixed number of sites. An atom's listed neighbours are only its nearest, and may leave out bonds that are over about a tenth longer. A charged defect's values depend on where its electrons go, and have the Fermi level tied to the valence band's top unless they name the conduction band. Where a strain splits either edge, dipoles and slopes take its mean, while the series takes the highest valence state and the lowest conduction one. Under biaxial strain the crystal is a film on the named plane with a free face, and under uniaxial stress a bar along the named direction with free sides, both by linear elasticity. Slopes are for the printed orientation under each equivalent plane or direction. The series takes at each sign the one that lowers the energy most, as if the defect could turn. Each charge is oriented and turned by itself, so the difference of two charges' printed slopes needn't be a level's. The values hold only for the printed form and its copies under the host's symmetry. Any form on an unlike site or along an unlike bond (basal instead of along c, or the reverse) wasn't strained, though it can lie close in energy and have slopes of the other sign.", "notes": ["By the search it can also take the charge +3 and +5, at which it wasn't strained."], "host_crystal": {"space_group": "P6_3mc", "a_b_c_Å": {"HSE06": [3.249, 3.249, 5.221], "DD-r²SCAN": [3.226, 3.226, 5.176], "r²SCAN": [3.236, 3.236, 5.211]}, "volume_per_atom_Å3": {"HSE06": 11.94, "DD-r²SCAN": 11.66, "r²SCAN": 11.81}, "bulk_modulus_GPa": {"HSE06": 145, "DD-r²SCAN": 158, "r²SCAN": 150}, "elastic_constants_in_HSE06_GPa": {"C11": 213, "C12": 121, "C13": 105, "C33": 219, "C44": 43, "C66": 46}, "band_gap_eV": {"HSE06": 2.52, "DD-r²SCAN": 3.41, "r²SCAN": 1.26}, "gap_under_pressure_meV_per_GPa": {"HSE06": 16.1, "DD-r²SCAN": 15.4, "r²SCAN": 10.3}, "dipole_to_add_per_unit_charge_for_the_conduction_band_in_HSE06_eV": [1.6, 1.6, 3.6, 0.0, 0.0, 0.0]}, "states": [{"charge": 1, "net_spin_μB": 0, "structure_in_HSE06": {"point_group_within_0.1_Å": "m", "in_words": "One S has 1 O at 1.70 Å, 1 Zn at 2.27 Å, 2 Zn at 2.43 Å and 1 Li at 2.46 Å, and lies 0.55 Å from a site of O, which in the perfect crystal has 4 neighbours at a mean 1.98 Å. One Li has 3 O at 1.86 to 1.92 Å, 1 S at 2.46 Å and 2 Zn at 2.67 Å, and lies 0.83 Å from a site of Zn, which in the perfect crystal has 4 neighbours at a mean 1.98 Å. One O lies between the sites, with 1 S at 1.70 Å and 1 Li at 1.92 Å. A site of O, which in the perfect crystal has 4 neighbours at a mean 1.98 Å, is empty, with 2 Zn at 2.06 Å, 1 Li at 2.16 Å and 1 Zn at 2.50 Å from its middle. The host's other largest moves are Zn by 0.52 Å and Zn by 0.46 Å.", "nearest_atoms_Å": ["O 0.00 0.53 0.11", "S 0.00 -0.46 1.49", "Li 0.00 -1.11 -0.88", "O 1.71 -1.85 -0.84", "O -1.71 -1.85 -0.84", "Zn -1.68 1.94 0.07", "Zn 1.68 1.94 0.07", "Zn 0.00 1.42 2.77", "Zn 1.80 -1.80 2.43", "Zn -1.80 -1.80 2.43", "Zn 0.00 1.01 -3.22", "Zn 1.72 -1.84 -2.79", "Zn -1.72 -1.84 -2.79"]}, "Bader_charges_and_volumes_in_HSE06": "S -0.08 e and 19.8 Å³; Li +0.89 e and 2.9 Å³; O -1.20 e and 14.1 Å³; the perfect host's O -1.31 e and 13.4 Å³; the perfect host's Zn +1.31 e and 10.4 Å³", "elastic_dipole_eV": {"HSE06": [11.9, 10.8, 8.8, 6.3, 0.0, 0.0], "DD-r²SCAN": [12.3, 11.2, 8.6, 6.3, 0.0, 0.0], "r²SCAN": [11.7, 10.8, 8.3, 5.8, 0.0, 0.0]}, "relaxation_volume_Å3": {"HSE06": 11.5, "DD-r²SCAN": 10.8, "r²SCAN": 10.9}, "relaxation_volume_with_the_Fermi_level_at_the_conduction_band_Å3": {"HSE06": 14.1, "DD-r²SCAN": 13.3, "r²SCAN": 12.6}, "slopes_of_the_formation_energy": {"meV_per_%_of_biaxial_strain": {"(0 0 1)": {"HSE06": -143, "DD-r²SCAN": -147, "r²SCAN": -141}}, "meV_per_%_of_strain_under_uniaxial_stress": {"[1 0 0]": {"HSE06": -48, "DD-r²SCAN": -48, "r²SCAN": -44}, "[1 1 0], [0 1 0]": {"HSE06": -36, "DD-r²SCAN": -36, "r²SCAN": -33}}}}, {"charge": -1, "net_spin_μB": 0, "structure_in_HSE06": {"point_group_within_0.1_Å": "m", "in_words": "One Li has 3 O at 1.94 to 1.95 Å and 1 S at 2.27 Å, and lies 0.44 Å from a site of Zn, which in the perfect crystal has 4 neighbours at a mean 1.98 Å. One S has 3 Zn at 2.23 to 2.24 Å and 1 Li at 2.27 Å, and lies 0.15 Å from a site of O, which in the perfect crystal has 4 neighbours at a mean 1.98 Å.", "nearest_atoms_Å": ["Li 0.00 -1.07 0.37", "S 0.00 1.07 -0.37", "O 1.66 -1.70 -0.41", "O 0.00 -0.73 2.29", "O -1.66 -1.70 -0.41", "Zn 1.78 2.24 0.29", "Zn -1.78 2.24 0.29", "Zn 0.00 1.20 -2.60"]}, "Bader_charges_and_volumes_in_HSE06": "Li +0.88 e and 3.0 Å³; S -1.06 e and 24.0 Å³", "elastic_dipole_eV": {"HSE06": [6.5, 7.3, 7.5, -0.3, 0.0, 0.0], "DD-r²SCAN": [6.9, 7.8, 7.8, -0.4, 0.0, 0.0], "r²SCAN": [6.0, 6.8, 6.9, -0.3, 0.0, 0.0]}, "relaxation_volume_Å3": {"HSE06": 7.8, "DD-r²SCAN": 7.6, "r²SCAN": 7.0}, "relaxation_volume_with_the_Fermi_level_at_the_conduction_band_Å3": {"HSE06": 5.3, "DD-r²SCAN": 5.1, "r²SCAN": 5.3}, "slopes_of_the_formation_energy": {"meV_per_%_of_biaxial_strain": {"(0 0 1)": {"HSE06": -66, "DD-r²SCAN": -66, "r²SCAN": -58}}, "meV_per_%_of_strain_under_uniaxial_stress": {"[1 0 0]": {"HSE06": -13, "DD-r²SCAN": -12, "r²SCAN": -10}, "[1 1 0], [0 1 0]": {"HSE06": -21, "DD-r²SCAN": -21, "r²SCAN": -18}}}}], "levels": [{"transition": "(+1/-1)", "notes": ["These charges' lowest forms are different centres, on unlike sites, along unlike axes or with their parts exchanged. So this level and its shifts hold only if the defect can move from one to the other.", "In r²SCAN it lies outside the gap."], "above_the_valence_band_eV": {"HSE06": 0.97, "DD-r²SCAN": 1.29, "r²SCAN": -0.02}, "growth_of_its_distance_from_the_valence_band_meV_per_GPa": {"HSE06": -11, "DD-r²SCAN": -10, "r²SCAN": -12}, "growth_of_its_distance_from_the_conduction_band_meV_per_GPa": {"HSE06": 28, "DD-r²SCAN": 25, "r²SCAN": 23}}], "agreement_of_the_methods": "Each of the defect's volumes and slopes has 3 methods. Of the 12 that aren't close to zero, they agree on every sign, and their range is a median 11% of the largest size. They agree on the order of the charges' volumes.", "series_in_HSE06": {"hydrostatic_pressure": {"volume_change_%": [-1.5, 0.0, 1.5], "pressure_GPa": [2.25, 0.0, -2.1], "band_gap_eV": [2.559, 2.524, 2.489], "charge_+1": {"change_in_formation_energy_meV": [151, 0, -159], "the_same_at_the_conduction_band_meV": [186, 0, -194], "mean_distance_from_S_to_its_1_nearest_O_Å": [1.695, 1.697, 1.698], "mean_distance_from_Li_to_its_3_nearest_O_Å": [1.869, 1.878, 1.888]}, "charge_-1": {"change_in_formation_energy_meV": [104, 0, -108], "mean_distance_from_Li_to_its_3_nearest_O_Å": [1.924, 1.944, 1.964], "mean_distance_from_S_to_its_3_nearest_Zn_Å": [2.224, 2.232, 2.239]}, "(+1/-1)_between_different_centres_above_the_valence_band_eV": [0.948, 0.972, 0.997]}, "biaxial_strain_on_(0 0 1)": {"strain_%": [-2.0, -1.0, 0.0, 1.0, 2.0], "stress_GPa": [-4.88, -2.39, 0.0, 2.27, 4.43], "volume_change_per_unit_strain": 1.04, "band_gap_eV": [2.508, 2.519, 2.524, 2.523, 2.516], "rise_of_the_valence_top_beyond_its_mean_slope_meV": [2, 1, 0, 1, 3], "charge_+1": {"change_in_formation_energy_meV": [264, 138, 0, -150, -313], "the_same_at_the_conduction_band_meV": [248, 133, 0, -151, -321], "mean_distance_from_S_to_its_1_nearest_O_Å": [1.694, 1.696, 1.697, 1.697, 1.696], "mean_distance_from_Li_to_its_3_nearest_O_Å": [1.842, 1.859, 1.878, 1.898, 1.919]}, "charge_-1": {"change_in_formation_energy_meV": [120, 63, 0, -70, -148], "mean_distance_from_Li_to_its_3_nearest_O_Å": [1.923, 1.933, 1.944, 1.956, 1.969], "mean_distance_from_S_to_its_3_nearest_Zn_Å": [2.219, 2.225, 2.232, 2.239, 2.247]}, "(+1/-1)_between_different_centres_above_the_valence_band_eV": [0.9, 0.934, 0.972, 1.012, 1.055]}, "uniaxial_stress_along_[1 0 0]_unless_another_is_named": {"strain_%": [-1.0, 0.0, 1.0], "stress_GPa": [-1.33, 0.0, 1.3], "volume_change_per_unit_strain": 0.29, "band_gap_eV": [2.506, 2.524, 2.507], "rise_of_the_valence_top_beyond_its_mean_slope_meV": [17, 0, 16], "charge_+1": {"direction": ["[1 1 0]", null, "[1 0 0]"], "change_in_formation_energy_meV": [52, 0, -35], "the_same_at_the_conduction_band_meV": [34, 0, -52], "mean_distance_from_S_to_its_1_nearest_O_Å": [1.696, 1.697, 1.697], "mean_distance_from_Li_to_its_3_nearest_O_Å": [1.874, 1.878, 1.888]}, "charge_-1": {"direction": ["[1 0 0]", null, "[1 1 0]"], "change_in_formation_energy_meV": [-6, 0, -39], "mean_distance_from_Li_to_its_3_nearest_O_Å": [1.937, 1.944, 1.946], "mean_distance_from_S_to_its_3_nearest_Zn_Å": [2.231, 2.232, 2.234]}, "(+1/-1)_between_different_centres_above_the_valence_band_eV": [0.943, 0.972, 0.97]}}, "run_times": ["HSE06 relaxation and search for lower states of the perfect supercell, in the DFT code (140 atoms): 24 s on one H200.", "HSE06 relaxation and search for lower states, in the DFT code, 2 runs (140 atoms): 38 to 51 s each on one H100.", "HSE06 relaxations and searches for lower states under strain of the perfect supercell, in the DFT code (140 atoms): 40 s on one H100.", "HSE06 relaxations and searches for lower states under strain of the perfect supercell, in the DFT code, 3 runs (140 atoms): 40 to 72 s each on one H200.", "HSE06 relaxations and searches for lower states under strain, in the DFT code, 2 runs (140 atoms): 157 to 173 s each on one H100.", "DD-r²SCAN relaxation and search for lower states of the perfect supercell, in the DFT code (140 atoms): 31 s on one H200.", "DD-r²SCAN relaxation and search for lower states, in the DFT code, 2 runs (140 atoms): 37 to 40 s each on one H100.", "r²SCAN relaxation and search for lower states of the perfect supercell, in the DFT code (140 atoms): 112 s on 8 vCPUs (AMD EPYC).", "r²SCAN relaxation and search for lower states, in the DFT code, 2 runs (140 atoms): 174 to 182 s each on 8 vCPUs (AMD EPYC 9755)."]}